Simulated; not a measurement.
{"formula": "BaAuAl2Si", "space_group": "I4mm", "property": "plasma frequency and Fermi velocity", "method": {"name": "r²SCAN", "program": "The DFT code and BoltzTraP2 26.3.1", "known_error": "In our tests on 28 metals, its plasma frequencies missed the measured ones by 13% in the median and were mostly too high, most of all in the magnets Fe and FeSn, at 1.7 and 2.6 times the measured."}, "notes": ["BoltzTraP2 interpolated the bands from 180 irreducible k-points. The sums over the Fermi surface are at 300 K, without spin–orbit coupling. The plasma frequency is Drude's, unscreened. All electrons are taken to have one mean free path λ, which isn't calculated. Correlations that make electrons heavier are left out."], "values": {"plasma_frequency_eV": 3.89, "rms_fermi_velocity_1e5_m_per_s": 6.64, "resistivity_times_mean_free_path_1e-16_ohm_m2": 22.8, "lowest_plasma_frequency_eV": 2.36, "highest_plasma_frequency_eV": 4.46, "resistivity_times_mean_free_path_along_best_axis_1e-16_ohm_m2": 17.8, "resistivity_times_mean_free_path_along_worst_axis_1e-16_ohm_m2": 52.1}, "structure": {"cell": {"a": 4.424, "c": 11.142}, "sites": [["Ba", "2a", 0, 0, 0], ["Au", "2a", 0, 0, 0.3629], ["Al", "4b", 0, 0.5, 0.2431], ["Si", "2a", 0, 0, 0.6028]], "relaxed_in": "r²SCAN", "starting_structure": "a guess, made by putting other elements into a known structure and scaling its cell"}, "ground_state": {"method": "r²SCAN", "program": "dft", "energy_above_hull_meV_per_atom": 0, "magnetic_order": "none"}, "notes_on_the_results": {"notes": ["The plasma frequency is 4.46 eV in the ab plane and 2.36 along c, with a root mean square of 3.89. On their own k-mesh, these sums have 0.29 states per eV and atom at the Fermi level.", "The resistivity times λ is 17.8 × 10⁻¹⁶ Ω m² in the ab plane and 52.1 along c, with a harmonic mean of 22.8."]}, "run_times": {"this_property": ["r²SCAN single point with band energies, 3 runs (5 atoms, 400 k-points): from 13 s (bands at 89 k-points) to 28 s (bands at 320 k-points) on 4 vCPUs (AMD EPYC), summing to 57 s.", "BoltzTraP2, band interpolation and Boltzmann transport, 2 runs (5 atoms, 4 bands): 5 s (89 irreducible k-points) and 5 s (180 irreducible k-points) on 4 vCPUs (AMD EPYC).", "Together these used 4.5 vCPU-minutes."]}}